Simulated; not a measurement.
{"series": "Reactions with BH3 in the gas: exchange of ligands, by its B–H, at a precursor's I", "what_changes": "the precursor, which may be a fragment of one or the product of its earlier exchanges, and may never have been made", "about": "These values are gathered from the members' own records, and the series may have further members that aren't given here. A pair of members is compared in the methods that have both. The methods disagree on it if two put it in opposite orders, each by more than any stated margin, and it's otherwise too close to tell if one is within that margin. Signs are counted likewise. A percentage is null where the mean size is within the margin. Agreement between methods doesn't show that they're right.", "quantities": [{"quantity": "the reaction's enthalpy at 298 K, in kJ/mol", "methods_and_checks": ["Single points in def2-TZVPD in PySCF, on ωB97X-D3(BJ) structures (or in a few cases ωB97X-V's) that the learned potential OrbMol-v2 proposed, with harmonic thermal terms. Each is one reaction of free molecules in the gas, which was listed by rule, and the pair may react faster in another way. Against measurements on small molecules, ωB97M-V missed three of our five marks. Its reaction enthalpies are off by 7 kJ/mol on average (8%) in 27 cases with no transition metal, which passed, and by 20 (24%) in 14 with one, which missed. Its 16 rates of abstraction are off threefold on average, which passed. Its 12 other rates are off twentyfold, and their changes between like cases by 106%, which missed. The worst are its only two of transition metals: Ti(NMe2)4 with NH3 is ten million times too slow, for no known reason, and Fe(CO)4 with H2, which changes spin, 20,000 times too fast. Its 20 activation energies are off by 7 kJ/mol (42%), which missed. In that order CCSD(T), which lacks that Ti case, is off by 6%, 16%, elevenfold, eightfold and 21%. Four more cases have no calculated rate. Nearly all the rates are of silanes and germanes, and none is of Mo, W, Ru, Rh or Ir, nor of an exchange between centres, a silylation, an addition to an oxo or a transfer of O."], "members": [{"member": "CuI + BH3 → CuH + BH2I", "note": "Its own record has doubts.", "ωB97M-V": 91.2, "PW6B95-D3(BJ)": 89.2, "PBE0-D3(BJ)": 84.7, "r²SCAN-D4": 75.2}, {"member": "HfH2I2 + BH3 → HfH3I + BH2I", "note": "Its own record has doubts.", "ωB97M-V": 125.8, "PW6B95-D3(BJ)": 128.8, "PBE0-D3(BJ)": 125.4, "r²SCAN-D4": 127.9}, {"member": "HfH3I + BH3 → HfH4 + BH2I", "note": "Its own record has doubts.", "ωB97M-V": 128.0, "PW6B95-D3(BJ)": 129.4, "PBE0-D3(BJ)": 126.0, "r²SCAN-D4": 128.9}, {"member": "HfHI3 + BH3 → HfH2I2 + BH2I", "note": "Its own record has doubts.", "ωB97M-V": 121.1, "PW6B95-D3(BJ)": 125.9, "PBE0-D3(BJ)": 122.4, "r²SCAN-D4": 123.7}, {"member": "HfI4 + BH3 → HfHI3 + BH2I", "ωB97M-V": 111.9, "PW6B95-D3(BJ)": 118.8, "PBE0-D3(BJ)": 114.7, "r²SCAN-D4": 114.0}, {"member": "MoI4 + BH3 → MoHI3 + BH2I (MoI4 as a triplet) (MoHI3 as a triplet)", "ωB97M-V": 46.3, "PW6B95-D3(BJ)": 62.1, "PBE0-D3(BJ)": 54.5, "r²SCAN-D4": 55.2}, {"member": "MoO2I2 + BH3 → MoH(O)2I + BH2I", "note": "Its own record has doubts.", "ωB97M-V": 51.8, "PW6B95-D3(BJ)": 62.3, "PBE0-D3(BJ)": 59.1, "r²SCAN-D4": 64.0}, {"member": "NbI5 + BH3 → NbHI4 + BH2I", "note": "Its own record has doubts.", "ωB97M-V": -3.8, "PW6B95-D3(BJ)": 16.5, "PBE0-D3(BJ)": 6.2, "r²SCAN-D4": 6.3}, {"member": "SiH2I2 + BH3 → SiH3I + BH2I", "ωB97M-V": 3.6, "PW6B95-D3(BJ)": 2.0, "PBE0-D3(BJ)": 1.3, "r²SCAN-D4": -1.3}, {"member": "SiH3I + BH3 → SiH4 + BH2I", "ωB97M-V": 3.0, "PW6B95-D3(BJ)": -0.4, "PBE0-D3(BJ)": -0.2, "r²SCAN-D4": -2.7}, {"member": "TaH2I3 + BH3 → TaH3I2 + BH2I", "note": "Its own record has doubts.", "ωB97M-V": 71.2, "PW6B95-D3(BJ)": 86.2, "PBE0-D3(BJ)": 80.1, "r²SCAN-D4": 83.0}, {"member": "TaH3I2 + BH3 → TaH4I + BH2I", "note": "Its own record has doubts.", "ωB97M-V": 111.2, "PW6B95-D3(BJ)": 119.2, "PBE0-D3(BJ)": 116.7, "r²SCAN-D4": 118.5}, {"member": "TaHI4 + BH3 → TaH2I3 + BH2I", "note": "Its own record has doubts.", "ωB97M-V": 55.2, "PW6B95-D3(BJ)": 64.8, "PBE0-D3(BJ)": 59.4, "r²SCAN-D4": 56.5}, {"member": "TaI5 + BH3 → TaHI4 + BH2I", "note": "Its own record has doubts.", "ωB97M-V": 15.9, "PW6B95-D3(BJ)": 30.1, "PBE0-D3(BJ)": 20.6, "r²SCAN-D4": 17.4}, {"member": "TiH2I2 + BH3 → TiH3I + BH2I", "note": "Its own record has doubts.", "ωB97M-V": 114.8, "PW6B95-D3(BJ)": 123.7, "PBE0-D3(BJ)": 120.8, "r²SCAN-D4": 127.7}, {"member": "TiH3I + BH3 → TiH4 + BH2I", "note": "Its own record has doubts.", "ωB97M-V": 117.1, "PW6B95-D3(BJ)": 123.8, "PBE0-D3(BJ)": 121.1, "r²SCAN-D4": 128.5}, {"member": "TiHI3 + BH3 → TiH2I2 + BH2I", "note": "Its own record has doubts.", "ωB97M-V": 106.3, "PW6B95-D3(BJ)": 119.1, "PBE0-D3(BJ)": 115.8, "r²SCAN-D4": 122.5}, {"member": "TiI4 + BH3 → TiHI3 + BH2I", "note": "Its own record has doubts.", "ωB97M-V": 83.3, "PBE0-D3(BJ)": 97.1, "r²SCAN-D4": 102.9}], "agreement": {"margin": 4.0, "all methods": {"on_each_member's_sign": {"agree": 15, "disagree": 0, "too_close_to_tell": 3}, "on_each_pair's_order": {"agree": 129, "disagree": 5, "too_close_to_tell": 19}}, "PBE0-D3(BJ) against ωB97M-V": {"on_each_member's_sign": {"agree": 15, "disagree": 0, "too_close_to_tell": 3}, "on_each_pair's_order": {"agree": 137, "disagree": 3, "too_close_to_tell": 13}, "mean_difference": 3.99, "mean_absolute_difference_as_percent_of_the_mean_size": 7.4, "mean_absolute_difference_in_changes_between_members_as_percent_of_their_mean_size": 11.7}, "r²SCAN-D4 against ωB97M-V": {"on_each_member's_sign": {"agree": 15, "disagree": 0, "too_close_to_tell": 3}, "on_each_pair's_order": {"agree": 132, "disagree": 5, "too_close_to_tell": 16}, "mean_difference": 5.24, "mean_absolute_difference_as_percent_of_the_mean_size": 10.8, "mean_absolute_difference_in_changes_between_members_as_percent_of_their_mean_size": 18.6}, "PW6B95-D3(BJ) against ωB97M-V": {"on_each_member's_sign": {"agree": 14, "disagree": 0, "too_close_to_tell": 3}, "on_each_pair's_order": {"agree": 118, "disagree": 2, "too_close_to_tell": 16}, "mean_difference": 7.7, "mean_absolute_difference_as_percent_of_the_mean_size": 11.3, "mean_absolute_difference_in_changes_between_members_as_percent_of_their_mean_size": 14.5}}}, {"quantity": "the enthalpy of the fastest path's highest saddle over the free reactants at 298 K, in kJ/mol", "methods_and_checks": ["Single points in def2-TZVPD in PySCF, on ωB97X-D3(BJ) structures (or in a few cases ωB97X-V's) that the learned potential OrbMol-v2 proposed, with harmonic thermal terms. Each is one reaction of free molecules in the gas, which was listed by rule, and the pair may react faster in another way. Against measurements on small molecules, ωB97M-V missed three of our five marks. Its reaction enthalpies are off by 7 kJ/mol on average (8%) in 27 cases with no transition metal, which passed, and by 20 (24%) in 14 with one, which missed. Its 16 rates of abstraction are off threefold on average, which passed. Its 12 other rates are off twentyfold, and their changes between like cases by 106%, which missed. The worst are its only two of transition metals: Ti(NMe2)4 with NH3 is ten million times too slow, for no known reason, and Fe(CO)4 with H2, which changes spin, 20,000 times too fast. Its 20 activation energies are off by 7 kJ/mol (42%), which missed. In that order CCSD(T), which lacks that Ti case, is off by 6%, 16%, elevenfold, eightfold and 21%. Four more cases have no calculated rate. Nearly all the rates are of silanes and germanes, and none is of Mo, W, Ru, Rh or Ir, nor of an exchange between centres, a silylation, an addition to an oxo or a transfer of O."], "members": [{"member": "SiH2I2 + BH3 → SiH3I + BH2I", "ωB97M-V": 40.5, "PW6B95-D3(BJ)": 22.8, "PBE0-D3(BJ)": 16.3, "r²SCAN-D4": 22.0}, {"member": "SiH3I + BH3 → SiH4 + BH2I", "ωB97M-V": 42.5, "PW6B95-D3(BJ)": 27.2, "PBE0-D3(BJ)": 20.6, "r²SCAN-D4": 25.4}], "agreement": {"margin": 4.0, "all methods": {"on_each_member's_sign": {"agree": 2, "disagree": 0}, "on_each_pair's_order": {"agree": 0, "disagree": 0, "too_close_to_tell": 1}}, "PW6B95-D3(BJ) against ωB97M-V": {"on_each_member's_sign": {"agree": 2, "disagree": 0}, "on_each_pair's_order": {"agree": 0, "disagree": 0, "too_close_to_tell": 1}, "mean_difference": -16.5, "mean_absolute_difference_as_percent_of_the_mean_size": 39.8, "mean_absolute_difference_in_changes_between_members_as_percent_of_their_mean_size": null}, "PBE0-D3(BJ) against ωB97M-V": {"on_each_member's_sign": {"agree": 2, "disagree": 0}, "on_each_pair's_order": {"agree": 0, "disagree": 0, "too_close_to_tell": 1}, "mean_difference": -23.0, "mean_absolute_difference_as_percent_of_the_mean_size": 55.5, "mean_absolute_difference_in_changes_between_members_as_percent_of_their_mean_size": null}, "r²SCAN-D4 against ωB97M-V": {"on_each_member's_sign": {"agree": 2, "disagree": 0}, "on_each_pair's_order": {"agree": 0, "disagree": 0, "too_close_to_tell": 1}, "mean_difference": -17.8, "mean_absolute_difference_as_percent_of_the_mean_size": 42.9, "mean_absolute_difference_in_changes_between_members_as_percent_of_their_mean_size": null}}}]}